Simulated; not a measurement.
{"formula": "Pd3AuP8", "space_group": "R-3", "property": "plasma frequency and Fermi velocity", "method": {"name": "r²SCAN", "program": "The DFT code and BoltzTraP2 26.3.1", "known_error": "In our tests on 28 metals, its plasma frequencies missed the measured ones by 13% in the median and were mostly too high, most of all in the magnets Fe and FeSn, at 1.7 and 2.6 times the measured."}, "notes": ["BoltzTraP2 interpolated the bands from 452 irreducible k-points. The sums over the Fermi surface are at 300 K, without spin–orbit coupling. The plasma frequency is Drude's, unscreened. All electrons are taken to have one mean free path λ, which isn't calculated. Correlations that make electrons heavier are left out."], "values": {"plasma_frequency_eV": 2.75, "rms_fermi_velocity_1e5_m_per_s": 3.24, "resistivity_times_mean_free_path_1e-16_ohm_m2": 23.3, "lowest_plasma_frequency_eV": 2.65, "highest_plasma_frequency_eV": 2.95, "resistivity_times_mean_free_path_along_best_axis_1e-16_ohm_m2": 20.3, "resistivity_times_mean_free_path_along_worst_axis_1e-16_ohm_m2": 25.1}, "structure": {"cell": {"a": 8.189, "c": 10.062}, "sites": [["Pd", "9d", 0.5, 0, 0.5], ["Au", "3b", 0, 0, 0.5], ["P", "6c", 0, 0, 0.1089], ["P", "18f", 0.0205, 0.2657, 0.3671]], "relaxed_in": "r²SCAN", "starting_structure": "a guess, made by putting other elements into another crystal's structure, and relaxing or resizing it with learned potentials"}, "ground_state": {"method": "r²SCAN", "program": "dft", "energy_above_hull_meV_per_atom": 93, "magnetic_order": "none"}, "notes_on_the_results": {"notes": ["The plasma frequency is 2.65 eV in the ab plane and 2.95 along c, with a root mean square of 2.75. On their own k-mesh, these sums have 0.45 states per eV and atom at the Fermi level.", "The resistivity times λ is 25.1 × 10⁻¹⁶ Ω m² in the ab plane and 20.3 along c, with a harmonic mean of 23.3."]}, "run_times": {"this_property": ["r²SCAN single point with band energies, 5 runs (12 atoms, 250 k-points): from 8 s (bands at 78 k-points) to 17 s (bands at 452 k-points) on 16 vCPUs (AMD EPYC), summing to 52 s.", "BoltzTraP2, band interpolation and Boltzmann transport, 3 runs (12 atoms, 4 bands): from 3 s (78 irreducible k-points) to 4 s (452 irreducible k-points) on 4 vCPUs (AMD EPYC), summing to 11 s.", "Together these used 15 vCPU-minutes."]}}